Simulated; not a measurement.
{"formula": "Ta2PtS7", "space_group": "C2/m", "property": "Bader charges", "method": {"name": "r²SCAN+rVV10, with Bader's analysis of the density", "program": "our DFT code", "known_error": "In our tests on over 100 crystals, our DFT code's and VASP's mean charges of an element differed by 0.01 e in the median, and by about 0.3 e at most, in perchlorates, where our DFT code's match a calculation with all the electrons."}, "notes": ["Sites are numbered by element in the order of the structure's list, and are given only where an element's atoms differ by 0.05 e or more.", "A Bader charge is not an oxidation state: in a salt it's usually smaller, and in an alloy it also counts how the atoms share the space.", "Our own script averages the atoms' charges, and gives any maximum of the density on a bond between two like atoms of a non-metal or metalloid to those atoms.", "Electrons between the atoms, as in an electride, count as an atom's unless the density has a maximum there.", "The values leave out spin–orbit coupling."], "caution": "The crystal's structure or ground state is in some doubt; see the notes after the results.", "structure": {"cell": {"a": 13.454, "b": 3.42, "c": 18.139, "beta": 109.27}, "sites": [["Pt", "4i", 0.1899, 0, 0.2128], ["Ta", "4i", 0.2654, 0, 0.9088], ["Ta", "4i", 0.3427, 0, 0.5989], ["S", "4i", 0.0297, 0, 0.4159], ["S", "4i", 0.0699, 0, 0.3004], ["S", "4i", 0.1425, 0, 0.9925], ["S", "4i", 0.2341, 0, 0.6961], ["S", "4i", 0.301, 0, 0.4493], ["S", "4i", 0.3514, 0, 0.167], ["S", "4i", 0.416, 0, 0.8682]], "relaxed_in": "r²SCAN+rVV10", "starting_structure": "a guess, made by putting other elements into another crystal's structure, and relaxing or resizing it with learned potentials"}, "values": {"mean_charges_e": {"Pt": 0.24, "Ta": 2.13, "S": -0.64}, "charges_of_unlike_sites_e": {"S1": -0.58, "S2": -0.46, "S3": -0.95, "S4": -0.38, "S5": -0.87, "S6": -0.76, "S7": -0.5}, "mean_basin_volumes_Å3": {"Pt": 16.4, "Ta": 11.4, "S": 22.5}}, "ground_state": {"method": "r²SCAN+rVV10", "program": "our DFT code", "energy_above_hull_meV_per_atom": 37, "magnetic_order": "none"}, "notes_on_the_results": {"notes": ["The remaining notes are on the crystal's structure and ground state.", "The crystal's relaxation moved far from the starting structure.", "The ground state's bands, in r²SCAN+rVV10, touch or overlap only slightly, and that functional can close a real gap."]}, "run_times": {"this_property": ["Our DFT code, r²SCAN+rVV10 single point with Bader charges (20 atoms, 216 k-points): 31 s on 16 vCPUs (AMD EPYC)."]}}